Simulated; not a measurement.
{"formula": "La3Ni4Sb4", "space_group": "Immm", "property": "plasma frequency and Fermi velocity", "method": {"name": "r²SCAN", "program": "The DFT code and BoltzTraP2 26.3.1", "known_error": "In our tests on 28 metals, its plasma frequencies missed the measured ones by 13% in the median and were mostly too high, most of all in the magnets Fe and FeSn, at 1.7 and 2.6 times the measured."}, "notes": ["BoltzTraP2 interpolated the bands from 1013 irreducible k-points. The sums over the Fermi surface are at 300 K, without spin–orbit coupling. The plasma frequency is Drude's, unscreened. All electrons are taken to have one mean free path λ, which isn't calculated. Correlations that make electrons heavier are left out."], "values": {"plasma_frequency_eV": 2.26, "rms_fermi_velocity_1e5_m_per_s": 3.2, "resistivity_times_mean_free_path_1e-16_ohm_m2": 33.0, "lowest_plasma_frequency_eV": 1.26, "highest_plasma_frequency_eV": 2.65, "resistivity_times_mean_free_path_along_best_axis_1e-16_ohm_m2": 24.6, "resistivity_times_mean_free_path_along_worst_axis_1e-16_ohm_m2": 87.4}, "structure": {"cell": {"a": 4.396, "b": 4.424, "c": 25.318}, "sites": [["La", "2a", 0, 0, 0], ["La", "4j", 0.5, 0, 0.3432], ["Ni", "4i", 0, 0, 0.2499], ["Ni", "4j", 0.5, 0, 0.0982], ["Sb", "4i", 0, 0, 0.442], ["Sb", "4j", 0.5, 0, 0.1978]], "relaxed_in": "r²SCAN", "starting_structure": "a guess, made by putting other elements into a known structure and scaling its cell"}, "ground_state": {"method": "r²SCAN", "program": "dft", "energy_above_hull_meV_per_atom": 48, "magnetic_order": "none"}, "notes_on_the_results": {"notes": ["The plasma frequency is 2.65 eV along a, 2.58 along b and 1.26 along c, with a root mean square of 2.26. On their own k-mesh, these sums have 0.43 states per eV and atom at the Fermi level.", "The resistivity times λ is 24.6 × 10⁻¹⁶ Ω m² along b, 25.8 along a and 87.4 along c, with a harmonic mean of 33.0."]}, "run_times": {"this_property": ["r²SCAN single point with band energies, 7 runs (11 atoms, 200 k-points): from 13 s (bands at 157 k-points) to 79 s (bands at 1,013 k-points) on 16 vCPUs (Intel Xeon), summing to 5.4 min.", "BoltzTraP2, band interpolation and Boltzmann transport, 4 runs (11 atoms, 7 bands): from 3 s (398 irreducible k-points) to 5 s (1,013 irreducible k-points) on 4 vCPUs (Intel Xeon), summing to 17 s.", "Together these used 87 vCPU-minutes."]}}